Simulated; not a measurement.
{"series": "Conductors' bare films of about 1.8 nm in thickness", "what_changes": "the conductor and its orientation, and with them the thickness, which is within 15% of that", "about": "These values are gathered from the members' own records, and the series may have further members that aren't given here. A pair of members is compared in the methods that have both. The methods disagree on it if two put it in opposite orders, each by more than any stated margin, and it's otherwise too close to tell if one is within that margin. Signs are counted likewise. A percentage is null where the mean size is within the margin. Agreement between methods doesn't show that they're right.", "quantities": [{"quantity": "the ballistic conductance per area, in 1/(fΩ m²)", "methods_and_checks": [{"for": ["the 1.77 nm (110) film of Cu (fcc), along [1-10]", "the 1.79 nm (100) film of Cu (fcc), along [011]", "the 1.86 nm (111) film of Cu (fcc), along [10-1]", "the 1.53 nm (111) film of CoSi2 (fluorite) with both faces ending in Si that, as cut, lies 0.77 Å above the next layer, of Co, along [10-1]", "the 1.55 nm (111) film of NiSi2 (fluorite) with both faces ending in Si that, as cut, lies 0.78 Å above the next layer, of Ni, along [10-1]", "the 1.58 nm (010) film of TiSi2 (C49) with both faces ending in Si that, as cut, lies 1.99 Å above the next layer, of Ti, along [100]", "the 1.67 nm (001) film of NiSi (MnP type) with both faces ending in Si that, as cut, lies 0.59 Å above the next layer, of Ni, along [010]", "the 1.69 nm (110) film of Al2Sc (C15) with both faces ending in Al, along [1-10]", "the 1.70 nm (001) film of TiSi2 (C54), along [1-10]", "the 1.70 nm (100) film of CuAl2 (θ phase) with both faces ending in Al that, as cut, lies 1.09 Å above the next layer, of Al, along [001]", "the 1.71 nm (110) film of NiSi2 (fluorite), along [1-10]", "the 1.72 nm (111) film of ZrN (rock salt) with both faces ending in Zr, along [10-1]", "the 1.73 nm (111) film of NiAl (CsCl type) with both faces ending in Al, along [10-1]", "the 1.74 nm (111) film of CoSi2 (fluorite) with both faces ending in Si that, as cut, lies 1.53 Å above the next layer, of Si, along [10-1]", "the 1.75 nm (001) film of Ni2Si (δ phase) with both faces ending in Ni that, as cut, lies 0.64 Å above the next layer, of Si, along [010]", "the 1.75 nm (001) film of TiSi (FeB type) with both faces ending in Si and Ti that, as cut, lies 1.13 Å above the next layer, of Si and Ti, along [010]", "the 1.75 nm (100) film of CoSi (B20) with both faces ending in Co and Si that, as cut, lies 1.32 Å above the next layer, of Co and Si, along [010]", "the 1.75 nm (110) film of HfN (rock salt), along [1-10]", "the 1.76 nm (001) film of TaAs (TaAs type) whose faces are the two unlike sides of one cut, with the upper ending in Ta, along [010]", "the 1.76 nm (11-20) film of TaN (WC type), along [0001]", "the 1.77 nm (001) film of NbAs (TaAs type) whose faces are the two unlike sides of one cut, with the upper ending in Nb, along [010]", "the 1.77 nm (100) film of CoSi2 (fluorite) with both faces ending in Si, along [011]", "the 1.77 nm (111) film of CoSi (B20) whose faces are the two unlike sides of one cut, with the upper ending in Co that, as cut, lies 0.71 Å above the next layer, of Si, along [10-1]", "the 1.78 nm (001) film of TiSi2 (C49), along [100]", "the 1.78 nm (10-10) film of Ti (hcp) with both faces ending in Ti that, as cut, lies 0.85 Å above the next layer, along [1-210]", "the 1.78 nm (10-11) film of Ti (hcp) with both faces ending in Ti that, as cut, lies 0.37 Å above the next layer, along [1-210]", "the 1.78 nm (110) film of ZrN (rock salt), along [1-10]", "the 1.79 nm (100) film of Al (fcc), along [011]", "the 1.79 nm (100) film of NiSi (MnP type) with both faces ending in Si that, as cut, lies 0.87 Å above the next layer, of Ni, along [010]", "the 1.79 nm (100) film of NiSi2 (fluorite) with both faces ending in Si, along [011]", "the 1.80 nm (10-10) film of Ni2Al3 (D513) with both faces ending in Al, along [1-210]", "the 1.80 nm (110) film of TiN (rock salt), along [1-10]", "the 1.81 nm (112) film of NbAs (TaAs type) whose faces are the two unlike sides of one cut, with the upper ending in Nb, along [1-10]", "the 1.82 nm (110) film of NiAl (CsCl type), along [001]", "the 1.82 nm (110) film of TiSi2 (C49) with both faces ending in Si that, as cut, lies 0.40 Å above the next layer, of Si, along [001]", "the 1.83 nm (001) film of TiAl (L10) with both faces ending in Al, along [1-10]", "the 1.83 nm (100) film of Al2Sc (C15) with both faces ending in Al, along [011]", "the 1.83 nm (101) film of Al3Ti (D022) with both faces ending in Al that, as cut, lies 0.87 Å above the next layer, of Al, along [010]", "the 1.83 nm (110) film of Al (fcc), along [1-10]", "the 1.83 nm (110) film of TiAl (L10) with both faces ending in Al, along [1-10]", "the 1.83 nm (111) film of TiN (rock salt) with both faces ending in Ti, along [10-1]", "the 1.83 nm (112) film of Al3Ti (D022), along [11-1]", "the 1.84 nm (010) film of NiSi (MnP type), along [100]", "the 1.84 nm (10-10) film of Cu2Al3 (D513) with both faces ending in Al, along [1-210]", "the 1.84 nm (100) film of Al3Sc (L12) with both faces ending in Al, along [010]", "the 1.84 nm (110) film of CuAl2 (θ phase) with both faces ending in Al that, as cut, lies 1.35 Å above the next layer, of Al, along [001]", "the 1.84 nm (111) film of Al (fcc), along [10-1]", "the 1.84 nm (111) film of CoSi2 (fluorite) with both faces ending in Si that, as cut, lies 0.77 Å above the next layer, of Co, along [10-1]", "the 1.85 nm (010) film of TiSi2 (C54) with both faces ending in Si that, as cut, lies 0.72 Å above the next layer, of Ti, along [100]", "the 1.85 nm (111) film of ScAl (CsCl type) with both faces ending in Al, along [10-1]", "the 1.85 nm (111) film of TiAl (L10), along [1-10]", "the 1.86 nm (0001) film of Ti (hcp), along [11-20]", "the 1.86 nm (100) film of NiAl (CsCl type) with both faces ending in Al, along [010]", "the 1.86 nm (100) film of ScAl (CsCl type) with both faces ending in Al, along [010]", "the 1.86 nm (110) film of CoSi (B20) with both faces ending in Si that, as cut, lies 0.58 Å above the next layer, of Co and Si, along [001]", "the 1.86 nm (111) film of NiSi2 (fluorite) with both faces ending in Si that, as cut, lies 0.78 Å above the next layer, of Ni, along [10-1]", "the 1.87 nm (101) film of CuAl2 (θ phase) with both faces ending in Al that, as cut, lies 0.34 Å above the next layer, of Cu, along [1-1-1]", "the 1.87 nm (110) film of TaN (rock salt), along [1-10]", "the 1.88 nm (10-10) film of Ru (hcp) with both faces ending in Ru that, as cut, lies 0.78 Å above the next layer, along [1-210]", "the 1.88 nm (110) film of Al3Sc (L12) with both faces ending in Al, along [001]", "the 1.88 nm (110) film of CoSi2 (fluorite), along [1-10]", "the 1.89 nm (111) film of Al3Sc (L12), along [10-1]", "the 1.90 nm (0001) film of VSi2 (C40), along [11-20]", "the 1.91 nm (100) film of TiN (rock salt), along [011]", "the 1.91 nm (110) film of ScAl (CsCl type), along [001]", "the 1.93 nm (0001) film of Al3Ir (space group P6_3/mmc) with both faces ending in Al that, as cut, lies 1.32 Å above the next layer, of Al and Ir, along [11-20]", "the 1.93 nm (001) film of Al3Ti (D022) with both faces ending in Al, along [010]", "the 1.94 nm (100) film of RhAl (CsCl type) with both faces ending in Al, along [010]", "the 1.95 nm (100) film of IrAl (CsCl type) with both faces ending in Al, along [010]", "the 1.95 nm (100) film of TiSi (FeB type) with both faces ending in Ti that, as cut, lies 0.86 Å above the next layer, of Si, along [010]", "the 1.96 nm (111) film of Al2Sc (C15) with both faces ending in Al that, as cut, lies 1.64 Å above the next layer, of Sc, along [10-1]", "the 1.98 nm (110) film of CuAl2 (θ phase) with both faces ending in Al that, as cut, lies 0.77 Å above the next layer, of Cu, along [001]", "the 1.98 nm (111) film of TiSi2 (C54) with both faces ending in Si that, as cut, lies 0.28 Å above the next layer, of Si, along [1-10]", "the 2.00 nm (0001) film of Cu2Al3 (D513) with both faces ending in Al that, as cut, lies 0.95 Å above the next layer, of Cu, along [11-20]"], "about": "Plane-wave DFT in VASP, for perfect, free-standing cuts through the crystal, relaxed in r²SCAN in their shortest repeat, and scaled to each other method's lattice. Sizes are nominal. The ballistic conductance counts the open channels at 300 K, and isn't a resistivity. It hasn't been checked against measurements."}, {"for": ["the 1.60 nm (110) film of Ta2Si (CuAl2 type) with both faces ending in Ta that, as cut, lies 0.75 Å above the next layer, of Si, along [1-1-1]", "the 1.61 nm (10-10) film of TaSi2 (C40) with both faces ending in Si that, as cut, lies 0.66 Å above the next layer, of Si, along [1-210]", "the 1.62 nm (10-10) film of NbSi2 (C40) with both faces ending in Si that, as cut, lies 0.66 Å above the next layer, of Si, along [1-210]", "the 1.65 nm (101) film of Pt2Si (space group I4/mmm) with both faces ending in Pt that, as cut, lies 0.82 Å above the next layer, of Si, along [010]", "the 1.66 nm (101) film of IrSi (MnP type) with both faces ending in Ir that, as cut, lies 0.21 Å above the next layer, of Si, along [010]", "the 1.67 nm (100) film of PtAl2 (fluorite) with both faces ending in Al, along [011]", "the 1.68 nm (10-10) film of MoP (WC type) whose faces are the two unlike sides of one cut, with the upper ending in P, along [0001]", "the 1.68 nm (10-10) film of Pd2Si (Fe2P type) with both faces ending in Pd that, as cut, lies 0.34 Å above the next layer, of Si, along [0001]", "the 1.68 nm (100) film of PdSi (MnP type) with both faces ending in Si that, as cut, lies 0.97 Å above the next layer, of Pd, along [010]", "the 1.68 nm (100) film of PtSi (MnP type) with both faces ending in Si that, as cut, lies 0.96 Å above the next layer, of Pt, along [010]", "the 1.69 nm (111) film of HfN (rock salt) with both faces ending in Hf, along [10-1]", "the 1.69 nm (111) film of PtAl (B20) whose faces are the two unlike sides of one cut, with the upper ending in Pt that, as cut, lies 0.87 Å above the next layer, of Al, along [10-1]", "the 1.70 nm (010) film of HfSi2 (C49) with both faces ending in Si that, as cut, lies 2.10 Å above the next layer, of Hf, along [001]", "the 1.70 nm (100) film of AuAl2 (fluorite) with both faces ending in Al, along [011]", "the 1.70 nm (110) film of AuAl2 (fluorite), along [1-10]", "the 1.71 nm (0001) film of Ru (hcp), along [11-20]", "the 1.71 nm (001) film of TaP (TaAs type) whose faces are the two unlike sides of one cut, with the upper ending in Ta, along [100]", "the 1.71 nm (100) film of PtAl (B20) with both faces ending in Al and Pt that, as cut, lies 0.92 Å above the next layer, of Al and Pt, along [010]", "the 1.71 nm (100) film of Rh (fcc), along [011]", "the 1.72 nm (100) film of TaAs (TaAs type), along [010]", "the 1.72 nm (110) film of PtAl (B20) with both faces ending in Al that, as cut, lies 0.65 Å above the next layer, of Al and Pt, along [001]", "the 1.73 nm (0001) film of Os (hcp), along [11-20]", "the 1.73 nm (010) film of ZrSi2 (C49) with both faces ending in Si that, as cut, lies 2.14 Å above the next layer, of Zr, along [001]", "the 1.73 nm (100) film of Ir (fcc), along [011]", "the 1.73 nm (100) film of Mo (bcc), along [001]", "the 1.73 nm (100) film of NbAs (TaAs type), along [010]", "the 1.73 nm (111) film of AuAl2 (fluorite) with both faces ending in Al that, as cut, lies 0.87 Å above the next layer, of Au, along [10-1]", "the 1.74 nm (110) film of Ag (fcc), along [1-10]", "the 1.74 nm (110) film of TaC (rock salt), along [1-10]", "the 1.74 nm (112) film of TaP (TaAs type) whose faces are the two unlike sides of one cut, with the upper ending in Ta, along [1-10]", "the 1.75 nm (0001) film of MoP (WC type) with both faces ending in Mo, along [11-20]", "the 1.75 nm (0001) film of MoP (WC type) with both faces ending in P, along [11-20]", "the 1.75 nm (0001) film of TaSi2 (C40), along [11-20]", "the 1.75 nm (100) film of CoSi (B20) with both faces ending in Co and Si that, as cut, lies 0.87 Å above the next layer, of Co and Si, along [010]", "the 1.75 nm (100) film of W (bcc), along [001]", "the 1.75 nm (11-20) film of WC (WC type), along [0001]", "the 1.75 nm (110) film of Au (fcc), along [1-10]", "the 1.75 nm (110) film of Rh (fcc), along [1-10]", "the 1.75 nm (112) film of NbP (TaAs type) whose faces are the two unlike sides of one cut, with the upper ending in Nb, along [1-10]", "the 1.76 nm (0001) film of NbSi2 (C40), along [11-20]", "the 1.76 nm (100) film of Nb3Al (A15) with both faces ending in Al and Nb, along [010]", "the 1.76 nm (100) film of TaN (rock salt), along [011]", "the 1.76 nm (101) film of Ta2Si (CuAl2 type) with both faces ending in Ta that, as cut, lies 0.34 Å above the next layer, of Si, along [1-1-1]", "the 1.76 nm (11-20) film of Ru (hcp), along [0001]", "the 1.76 nm (110) film of Os2Al3 (Os2Al3 type), along [1-10]", "the 1.76 nm (111) film of Rh (fcc), along [10-1]", "the 1.77 nm (10-10) film of WC (WC type) whose faces are the two unlike sides of one cut, with the upper ending in C, along [0001]", "the 1.77 nm (110) film of Ir (fcc), along [1-10]", "the 1.77 nm (111) film of RuSi (CsCl type) with both faces ending in Si, along [10-1]", "the 1.78 nm (0001) film of Re (hcp), along [11-20]", "the 1.78 nm (10-10) film of Ta2N (anti-CdI2 type) with both faces ending in Ta that, as cut, lies 0.89 Å above the next layer, of Ta, along [1-210]", "the 1.78 nm (10-10) film of TaN (WC type) whose faces are the two unlike sides of one cut, with the upper ending in Ta, along [0001]", "the 1.78 nm (101) film of MoSi2 (C11b) with both faces ending in Si that, as cut, lies 0.99 Å above the next layer, of Mo, along [010]", "the 1.78 nm (101) film of WSi2 (C11b) with both faces ending in Si that, as cut, lies 0.99 Å above the next layer, of W, along [010]", "the 1.78 nm (11-20) film of MoP (WC type), along [0001]", "the 1.78 nm (11-20) film of Os (hcp), along [0001]", "the 1.78 nm (110) film of Mo (bcc), along [1-1-1]", "the 1.78 nm (111) film of Ir (fcc), along [10-1]", "the 1.78 nm (111) film of OsSi (CsCl type) with both faces ending in Si, along [10-1]", "the 1.79 nm (001) film of PtSi (MnP type) with both faces ending in Si that, as cut, lies 0.66 Å above the next layer, of Pt, along [010]", "the 1.79 nm (100) film of TaC (rock salt), along [011]", "the 1.79 nm (110) film of W (bcc), along [1-1-1]", "the 1.80 nm (100) film of HfN (rock salt), along [011]", "the 1.80 nm (111) film of RhAl (CsCl type) with both faces ending in Al, along [10-1]", "the 1.80 nm (112) film of TaAs (TaAs type) whose faces are the two unlike sides of one cut, with the upper ending in Ta, along [1-10]", "the 1.81 nm (110) film of MoSi2 (C11b), along [1-1-1]", "the 1.81 nm (111) film of RuAl (CsCl type) with both faces ending in Al, along [10-1]", "the 1.81 nm (111) film of Ta (bcc), along [10-1]", "the 1.82 nm (001) film of HfSi2 (C49), along [100]", "the 1.82 nm (100) film of Ta (bcc), along [001]", "the 1.82 nm (110) film of WSi2 (C11b), along [1-1-1]", "the 1.82 nm (111) film of IrAl (CsCl type) with both faces ending in Al, along [10-1]", "the 1.82 nm (111) film of Mo (bcc), along [10-1]", "the 1.82 nm (111) film of Nb (bcc), along [10-1]", "the 1.82 nm (111) film of OsAl (CsCl type) with both faces ending in Al, along [10-1]", "the 1.83 nm (001) film of ZrSi2 (C49), along [100]", "the 1.83 nm (100) film of Nb (bcc), along [001]", "the 1.83 nm (100) film of TaP (TaAs type), along [010]", "the 1.83 nm (100) film of ZrN (rock salt), along [011]", "the 1.83 nm (111) film of W (bcc), along [10-1]", "the 1.83 nm (112) film of Pt2Si (space group I4/mmm), along [11-1]", "the 1.84 nm (001) film of PdSi (MnP type) with both faces ending in Si that, as cut, lies 0.73 Å above the next layer, of Pd, along [010]", "the 1.84 nm (100) film of NbP (TaAs type), along [010]", "the 1.85 nm (0001) film of WC (WC type) with both faces ending in W, along [11-20]", "the 1.85 nm (100) film of Ag (fcc), along [011]", "the 1.86 nm (100) film of Au (fcc), along [011]", "the 1.86 nm (101) film of Ru2Al3 (Os2Al3 type) with both faces ending in Al that, as cut, lies 0.58 Å above the next layer, of Al, along [010]", "the 1.86 nm (110) film of RuSi (CsCl type), along [001]", "the 1.87 nm (01-11) film of Ta2N (anti-CdI2 type) with both faces ending in Ta that, as cut, lies 0.18 Å above the next layer, of N, along [2-1-10]", "the 1.87 nm (110) film of OsSi (CsCl type), along [001]", "the 1.87 nm (110) film of Ta (bcc), along [1-1-1]", "the 1.88 nm (0001) film of TaN (WC type) with both faces ending in Ta, along [11-20]", "the 1.88 nm (001) film of IrSi (MnP type) with both faces ending in Si that, as cut, lies 0.89 Å above the next layer, of Ir, along [010]", "the 1.88 nm (101) film of Al3Hf (D022) with both faces ending in Al that, as cut, lies 0.90 Å above the next layer, of Al, along [010]", "the 1.88 nm (101) film of Os2Al3 (Os2Al3 type) with both faces ending in Al that, as cut, lies 0.59 Å above the next layer, of Al, along [010]", "the 1.88 nm (110) film of Nb (bcc), along [1-1-1]", "the 1.88 nm (110) film of PtAl2 (fluorite), along [1-10]", "the 1.88 nm (112) film of Al3Hf (D022), along [11-1]", "the 1.89 nm (001) film of Pt2Si (space group I4/mmm) with both faces ending in Si, along [010]", "the 1.89 nm (110) film of HfSi2 (C49) with both faces ending in Si that, as cut, lies 0.38 Å above the next layer, of Si, along [001]", "the 1.89 nm (110) film of RhAl (CsCl type), along [001]", "the 1.90 nm (10-10) film of Os (hcp) with both faces ending in Os that, as cut, lies 0.79 Å above the next layer, along [1-210]", "the 1.90 nm (10-10) film of Pd2Al3 (D513) with both faces ending in Al, along [1-210]", "the 1.90 nm (10-10) film of Pt2Al3 (space group P-3m1) with both faces ending in Al, along [1-210]", "the 1.90 nm (10-11) film of Re (hcp) with both faces ending in Re that, as cut, lies 0.35 Å above the next layer, along [1-210]", "the 1.90 nm (100) film of RuSi (CsCl type) with both faces ending in Si, along [010]", "the 1.90 nm (110) film of RuAl (CsCl type), along [001]", "the 1.90 nm (111) film of Ag (fcc), along [10-1]", "the 1.91 nm (001) film of RhSi (MnP type) with both faces ending in Si that, as cut, lies 0.93 Å above the next layer, of Rh, along [010]", "the 1.91 nm (10-10) film of Re (hcp) with both faces ending in Re that, as cut, lies 0.80 Å above the next layer, along [1-210]", "the 1.91 nm (100) film of OsSi (CsCl type) with both faces ending in Si, along [010]", "the 1.91 nm (110) film of IrAl (CsCl type), along [001]", "the 1.91 nm (110) film of OsAl (CsCl type), along [001]", "the 1.91 nm (110) film of ZrSi2 (C49) with both faces ending in Si that, as cut, lies 0.37 Å above the next layer, of Si, along [001]", "the 1.91 nm (111) film of Au (fcc), along [10-1]", "the 1.91 nm (111) film of TaN (rock salt) with both faces ending in Ta, along [10-1]", "the 1.93 nm (111) film of TaC (rock salt) with both faces ending in Ta, along [10-1]", "the 1.94 nm (001) film of Al3Zr (D023) with both faces ending in Al that, as cut, lies 2.14 Å above the next layer, of Al and Zr, along [010]", "the 1.94 nm (10-10) film of Al3Ir (space group P6_3/mmc) with both faces ending in Al, along [1-210]", "the 1.94 nm (100) film of IrSi (MnP type) with both faces ending in Si that, as cut, lies 1.00 Å above the next layer, of Ir, along [010]", "the 1.94 nm (100) film of RuAl (CsCl type) with both faces ending in Al, along [010]", "the 1.95 nm (001) film of MoSi2 (C11b) with both faces ending in Si that, as cut, lies 1.29 Å above the next layer, of Mo, along [010]", "the 1.95 nm (001) film of WSi2 (C11b) with both faces ending in Si that, as cut, lies 1.29 Å above the next layer, of W, along [010]", "the 1.95 nm (100) film of OsAl (CsCl type) with both faces ending in Al, along [010]", "the 1.96 nm (0001) film of Ta2N (anti-CdI2 type) with both faces ending in Ta that, as cut, lies 1.26 Å above the next layer, of N, along [11-20]", "the 1.99 nm (001) film of Al3Hf (D022) with both faces ending in Al, along [010]", "the 2.00 nm (101) film of Al3Zr (D023) with both faces ending in Al that, as cut, lies 0.49 Å above the next layer, of Al, along [010]", "the 2.06 nm (0001) film of Pd2Al3 (D513) with both faces ending in Al that, as cut, lies 1.02 Å above the next layer, of Pd, along [11-20]"], "about": "Plane-wave DFT in VASP, for perfect, free-standing cuts through the crystal, relaxed in r²SCAN in their shortest repeat, and scaled to each other method's lattice. PBEsol+SOC has spin–orbit coupling. Sizes are nominal. The ballistic conductance counts the open channels at 300 K, and isn't a resistivity. It hasn't been checked against measurements."}, {"for": ["the 1.70 nm (10-10) film of Co (hcp) with both faces ending in Co that, as cut, lies 0.71 Å above the next layer, along [1-210]", "the 1.73 nm (100) film of Co (fcc), along [011]", "the 1.73 nm (100) film of Ni (fcc), along [011]", "the 1.78 nm (0001) film of Co (hcp), along [11-20]", "the 1.80 nm (110) film of CoAl (CsCl type), along [001]", "the 1.80 nm (111) film of Co (fcc), along [10-1]", "the 1.80 nm (111) film of Ni (fcc), along [10-1]", "the 1.84 nm (100) film of CoAl (CsCl type) with both faces ending in Al, along [010]", "the 1.84 nm (11-20) film of Co (hcp), along [0001]", "the 1.84 nm (110) film of Co (fcc), along [1-10]", "the 1.84 nm (110) film of Ni (fcc), along [1-10]", "the 1.87 nm (111) film of CoAl (CsCl type) with both faces ending in Al, along [10-1]"], "about": "Plane-wave DFT in VASP, for perfect, free-standing cuts through the crystal, relaxed in PBEsol in their shortest repeat, and scaled to each other method's lattice. Sizes are nominal. The ballistic conductance counts the open channels at 300 K, and isn't a resistivity. It hasn't been checked against measurements."}, {"for": ["the 1.76 nm (100) film of Pt (fcc), along [011]", "the 1.80 nm (110) film of Pt (fcc), along [1-10]", "the 1.81 nm (111) film of Pt (fcc), along [10-1]"], "about": "Plane-wave DFT in VASP, for perfect, free-standing cuts through the crystal, relaxed in PBEsol in their shortest repeat, and scaled to each other method's lattice. PBEsol+SOC has spin–orbit coupling. Sizes are nominal. The ballistic conductance counts the open channels at 300 K, and isn't a resistivity. It hasn't been checked against measurements."}], "members": [{"member": "the 1.77 nm (110) film of Cu (fcc), along [1-10]", "r²SCAN": 1.22, "PBEsol": 1.22, "RPBE": 1.16}, {"member": "the 1.79 nm (100) film of Cu (fcc), along [011]", "r²SCAN": 1.13, "PBEsol": 1.14, "RPBE": 1.07}, {"member": "the 1.86 nm (111) film of Cu (fcc), along [10-1]", "r²SCAN": 1.19, "PBEsol": 1.2, "RPBE": 1.13}, {"member": "the 1.53 nm (111) film of CoSi2 (fluorite) with both faces ending in Si that, as cut, lies 0.77 Å above the next layer, of Co, along [10-1]", "r²SCAN": 0.796, "PBEsol": 0.79, "RPBE": 0.771}, {"member": "the 1.55 nm (111) film of NiSi2 (fluorite) with both faces ending in Si that, as cut, lies 0.78 Å above the next layer, of Ni, along [10-1]", "r²SCAN": 0.497, "PBEsol": 0.533, "RPBE": 0.543}, {"member": "the 1.58 nm (010) film of TiSi2 (C49) with both faces ending in Si that, as cut, lies 1.99 Å above the next layer, of Ti, along [100]", "r²SCAN": 0.512, "PBEsol": 0.51, "RPBE": 0.509}, {"member": "the 1.60 nm (110) film of Ta2Si (CuAl2 type) with both faces ending in Ta that, as cut, lies 0.75 Å above the next layer, of Si, along [1-1-1]", "r²SCAN": 0.489, "PBEsol": 0.536, "RPBE": 0.496, "PBEsol+SOC": 0.465}, {"member": "the 1.61 nm (10-10) film of TaSi2 (C40) with both faces ending in Si that, as cut, lies 0.66 Å above the next layer, of Si, along [1-210]", "r²SCAN": 0.242, "PBEsol": 0.256, "RPBE": 0.25, "PBEsol+SOC": 0.22}, {"member": "the 1.62 nm (10-10) film of NbSi2 (C40) with both faces ending in Si that, as cut, lies 0.66 Å above the next layer, of Si, along [1-210]", "r²SCAN": 0.227, "PBEsol": 0.232, "RPBE": 0.232, "PBEsol+SOC": 0.219}, {"member": "the 1.65 nm (101) film of Pt2Si (space group I4/mmm) with both faces ending in Pt that, as cut, lies 0.82 Å above the next layer, of Si, along [010]", "r²SCAN": 0.466, "PBEsol": 0.466, "RPBE": 0.457, "PBEsol+SOC": 0.451}, {"member": "the 1.66 nm (101) film of IrSi (MnP type) with both faces ending in Ir that, as cut, lies 0.21 Å above the next layer, of Si, along [010]", "note": "It has moments in r²SCAN, unlike the bulk in these runs. r²SCAN tends to overestimate a metal's moments, so they may be too large or spurious. The methods differ by over half on the largest moment, which is part of their spread.", "r²SCAN": 0.618, "PBEsol": 0.64, "RPBE": 0.633, "PBEsol+SOC": 0.651}, {"member": "the 1.67 nm (001) film of NiSi (MnP type) with both faces ending in Si that, as cut, lies 0.59 Å above the next layer, of Ni, along [010]", "note": "It has moments in r²SCAN, unlike the bulk in these runs. r²SCAN tends to overestimate a metal's moments, so they may be too large or spurious. Only r²SCAN's values are of a state with spin, as the other methods' final runs have none, which is part of their spread. In r²SCAN two starts ended in different states of the spins, and this is the lowest that we found.", "r²SCAN": 0.511, "PBEsol": 0.546, "RPBE": 0.535}, {"member": "the 1.67 nm (100) film of PtAl2 (fluorite) with both faces ending in Al, along [011]", "r²SCAN": 0.754, "PBEsol": 0.755, "RPBE": 0.734, "PBEsol+SOC": 0.676}, {"member": "the 1.68 nm (10-10) film of MoP (WC type) whose faces are the two unlike sides of one cut, with the upper ending in P, along [0001]", "r²SCAN": 0.531, "PBEsol": 0.549, "RPBE": 0.527, "PBEsol+SOC": 0.547}, {"member": "the 1.68 nm (10-10) film of Pd2Si (Fe2P type) with both faces ending in Pd that, as cut, lies 0.34 Å above the next layer, of Si, along [0001]", "r²SCAN": 0.316, "PBEsol": 0.316, "RPBE": 0.336, "PBEsol+SOC": 0.309}, {"member": "the 1.68 nm (100) film of PdSi (MnP type) with both faces ending in Si that, as cut, lies 0.97 Å above the next layer, of Pd, along [010]", "r²SCAN": 0.399, "PBEsol": 0.422, "RPBE": 0.402, "PBEsol+SOC": 0.405}, {"member": "the 1.68 nm (100) film of PtSi (MnP type) with both faces ending in Si that, as cut, lies 0.96 Å above the next layer, of Pt, along [010]", "r²SCAN": 0.345, "PBEsol": 0.35, "RPBE": 0.344, "PBEsol+SOC": 0.341}, {"member": "the 1.69 nm (110) film of Al2Sc (C15) with both faces ending in Al, along [1-10]", "r²SCAN": 0.425, "PBEsol": 0.428, "RPBE": 0.416}, {"member": "the 1.69 nm (111) film of HfN (rock salt) with both faces ending in Hf, along [10-1]", "note": "It has moments in r²SCAN, unlike the bulk in these runs. r²SCAN tends to overestimate a metal's moments, so they may be too large or spurious. The methods differ by over half on the largest moment, which is part of their spread. In RPBE two starts ended in different states of the spins. ", "r²SCAN": 0.616, "PBEsol": 0.828, "RPBE": 0.639, "PBEsol+SOC": 0.77}, {"member": "the 1.69 nm (111) film of PtAl (B20) whose faces are the two unlike sides of one cut, with the upper ending in Pt that, as cut, lies 0.87 Å above the next layer, of Al, along [10-1]", "r²SCAN": 0.191, "PBEsol": 0.192, "RPBE": 0.199, "PBEsol+SOC": 0.177}, {"member": "the 1.70 nm (001) film of TiSi2 (C54), along [1-10]", "r²SCAN": 0.466, "PBEsol": 0.467, "RPBE": 0.473}, {"member": "the 1.70 nm (010) film of HfSi2 (C49) with both faces ending in Si that, as cut, lies 2.10 Å above the next layer, of Hf, along [001]", "r²SCAN": 0.544, "PBEsol": 0.547, "RPBE": 0.55, "PBEsol+SOC": 0.509}, {"member": "the 1.70 nm (10-10) film of Co (hcp) with both faces ending in Co that, as cut, lies 0.71 Å above the next layer, along [1-210]", "PBEsol": 1.14, "r²SCAN": 1.12, "RPBE": 1.08}, {"member": "the 1.70 nm (100) film of AuAl2 (fluorite) with both faces ending in Al, along [011]", "r²SCAN": 0.67, "PBEsol": 0.712, "RPBE": 0.728, "PBEsol+SOC": 0.626}, {"member": "the 1.70 nm (100) film of CuAl2 (θ phase) with both faces ending in Al that, as cut, lies 1.09 Å above the next layer, of Al, along [001]", "r²SCAN": 0.888, "PBEsol": 0.919, "RPBE": 0.888}, {"member": "the 1.70 nm (110) film of AuAl2 (fluorite), along [1-10]", "r²SCAN": 0.691, "PBEsol": 0.692, "RPBE": 0.664, "PBEsol+SOC": 0.611}, {"member": "the 1.71 nm (0001) film of Ru (hcp), along [11-20]", "r²SCAN": 1.51, "PBEsol": 1.54, "RPBE": 1.49, "PBEsol+SOC": 1.53}, {"member": "the 1.71 nm (001) film of TaP (TaAs type) whose faces are the two unlike sides of one cut, with the upper ending in Ta, along [100]", "note": "It has moments in r²SCAN, unlike the bulk in these runs. r²SCAN tends to overestimate a metal's moments, so they may be too large or spurious. The methods differ by over half on the largest moment, which is part of their spread.", "r²SCAN": 0.326, "PBEsol": 0.516, "RPBE": 0.362, "PBEsol+SOC": 0.467}, {"member": "the 1.71 nm (100) film of PtAl (B20) with both faces ending in Al and Pt that, as cut, lies 0.92 Å above the next layer, of Al and Pt, along [010]", "r²SCAN": 0.218, "PBEsol": 0.222, "RPBE": 0.222, "PBEsol+SOC": 0.208}, {"member": "the 1.71 nm (100) film of Rh (fcc), along [011]", "r²SCAN": 1.7, "PBEsol": 1.75, "RPBE": 1.67, "PBEsol+SOC": 1.61}, {"member": "the 1.71 nm (110) film of NiSi2 (fluorite), along [1-10]", "r²SCAN": 0.417, "PBEsol": 0.454, "RPBE": 0.464}, {"member": "the 1.72 nm (100) film of TaAs (TaAs type), along [010]", "note": "In r²SCAN and RPBE the conductance changes by over half within 0.1 eV of the chemical potential, so a small error in the levels would move it much.", "r²SCAN": 0.113, "PBEsol": 0.137, "RPBE": 0.122, "PBEsol+SOC": 0.121}, {"member": "the 1.72 nm (110) film of PtAl (B20) with both faces ending in Al that, as cut, lies 0.65 Å above the next layer, of Al and Pt, along [001]", "r²SCAN": 0.322, "PBEsol": 0.328, "RPBE": 0.324, "PBEsol+SOC": 0.298}, {"member": "the 1.72 nm (111) film of ZrN (rock salt) with both faces ending in Zr, along [10-1]", "note": "It has moments in r²SCAN, unlike the bulk in these runs. r²SCAN tends to overestimate a metal's moments, so they may be too large or spurious. The methods differ by over half on the largest moment, which is part of their spread. In PBEsol two starts ended in different states of the spins. ", "r²SCAN": 0.641, "PBEsol": 0.825, "RPBE": 0.655}, {"member": "the 1.73 nm (0001) film of Os (hcp), along [11-20]", "r²SCAN": 1.33, "PBEsol": 1.35, "RPBE": 1.32, "PBEsol+SOC": 1.29}, {"member": "the 1.73 nm (010) film of ZrSi2 (C49) with both faces ending in Si that, as cut, lies 2.14 Å above the next layer, of Zr, along [001]", "r²SCAN": 0.539, "PBEsol": 0.547, "RPBE": 0.549, "PBEsol+SOC": 0.529}, {"member": "the 1.73 nm (100) film of Co (fcc), along [011]", "PBEsol": 1.46, "r²SCAN": 1.24, "RPBE": 1.39}, {"member": "the 1.73 nm (100) film of Ir (fcc), along [011]", "r²SCAN": 1.56, "PBEsol": 1.59, "RPBE": 1.55, "PBEsol+SOC": 1.44}, {"member": "the 1.73 nm (100) film of Mo (bcc), along [001]", "r²SCAN": 0.873, "PBEsol": 0.928, "RPBE": 0.878, "PBEsol+SOC": 0.858}, {"member": "the 1.73 nm (100) film of NbAs (TaAs type), along [010]", "note": "It has moments in r²SCAN, unlike the bulk in these runs. r²SCAN tends to overestimate a metal's moments, so they may be too large or spurious. The methods differ by over half on the largest moment, which is part of their spread. In PBEsol, RPBE and PBEsol+SOC the conductance changes by over half within 0.1 eV of the chemical potential, so a small error in the levels would move it much.", "r²SCAN": 0.141, "PBEsol": 0.186, "RPBE": 0.153, "PBEsol+SOC": 0.179}, {"member": "the 1.73 nm (100) film of Ni (fcc), along [011]", "note": "A start with moments didn't settle or gave no result, so a lower magnetic state may be missed.", "PBEsol": 1.62, "r²SCAN": 1.56, "RPBE": 1.52}, {"member": "the 1.73 nm (111) film of AuAl2 (fluorite) with both faces ending in Al that, as cut, lies 0.87 Å above the next layer, of Au, along [10-1]", "r²SCAN": 0.604, "PBEsol": 0.613, "RPBE": 0.608, "PBEsol+SOC": 0.519}, {"member": "the 1.73 nm (111) film of NiAl (CsCl type) with both faces ending in Al, along [10-1]", "r²SCAN": 0.706, "PBEsol": 0.723, "RPBE": 0.712}, {"member": "the 1.74 nm (110) film of Ag (fcc), along [1-10]", "r²SCAN": 0.92, "PBEsol": 0.959, "RPBE": 0.865, "PBEsol+SOC": 0.959}, {"member": "the 1.74 nm (110) film of TaC (rock salt), along [1-10]", "r²SCAN": 0.679, "PBEsol": 0.688, "RPBE": 0.677, "PBEsol+SOC": 0.626}, {"member": "the 1.74 nm (111) film of CoSi2 (fluorite) with both faces ending in Si that, as cut, lies 1.53 Å above the next layer, of Si, along [10-1]", "r²SCAN": 0.713, "PBEsol": 0.749, "RPBE": 0.706}, {"member": "the 1.74 nm (112) film of TaP (TaAs type) whose faces are the two unlike sides of one cut, with the upper ending in Ta, along [1-10]", "note": "It has moments in r²SCAN, unlike the bulk in these runs. r²SCAN tends to overestimate a metal's moments, so they may be too large or spurious. The methods differ by over half on the largest moment, which is part of their spread.", "r²SCAN": 0.134, "PBEsol": 0.17, "RPBE": 0.147, "PBEsol+SOC": 0.158}, {"member": "the 1.75 nm (0001) film of MoP (WC type) with both faces ending in Mo, along [11-20]", "r²SCAN": 0.541, "PBEsol": 0.604, "RPBE": 0.58, "PBEsol+SOC": 0.59}, {"member": "the 1.75 nm (0001) film of MoP (WC type) with both faces ending in P, along [11-20]", "r²SCAN": 0.495, "PBEsol": 0.529, "RPBE": 0.513, "PBEsol+SOC": 0.511}, {"member": "the 1.75 nm (0001) film of TaSi2 (C40), along [11-20]", "r²SCAN": 0.463, "PBEsol": 0.477, "RPBE": 0.485, "PBEsol+SOC": 0.466}, {"member": "the 1.75 nm (001) film of Ni2Si (δ phase) with both faces ending in Ni that, as cut, lies 0.64 Å above the next layer, of Si, along [010]", "r²SCAN": 0.553, "PBEsol": 0.557, "RPBE": 0.534}, {"member": "the 1.75 nm (001) film of TiSi (FeB type) with both faces ending in Si and Ti that, as cut, lies 1.13 Å above the next layer, of Si and Ti, along [010]", "r²SCAN": 0.237, "PBEsol": 0.263, "RPBE": 0.238}, {"member": "the 1.75 nm (100) film of CoSi (B20) with both faces ending in Co and Si that, as cut, lies 0.87 Å above the next layer, of Co and Si, along [010]", "note": "It has moments in r²SCAN, unlike the bulk in these runs. r²SCAN tends to overestimate a metal's moments, so they may be too large or spurious. The methods differ by over half on the largest moment, which is part of their spread.", "r²SCAN": 0.195, "PBEsol": 0.251, "RPBE": 0.22, "PBEsol+SOC": 0.248}, {"member": "the 1.75 nm (100) film of CoSi (B20) with both faces ending in Co and Si that, as cut, lies 1.32 Å above the next layer, of Co and Si, along [010]", "note": "It has moments in r²SCAN, unlike the bulk in these runs. r²SCAN tends to overestimate a metal's moments, so they may be too large or spurious. The methods differ by over half on the largest moment, which is part of their spread.", "r²SCAN": 0.163, "PBEsol": 0.2, "RPBE": 0.202}, {"member": "the 1.75 nm (100) film of W (bcc), along [001]", "r²SCAN": 0.674, "PBEsol": 0.741, "RPBE": 0.681, "PBEsol+SOC": 0.513}, {"member": "the 1.75 nm (11-20) film of WC (WC type), along [0001]", "note": "It has moments in r²SCAN, unlike the bulk in these runs. r²SCAN tends to overestimate a metal's moments, so they may be too large or spurious. The methods differ by over half on the largest moment, which is part of their spread. In RPBE two starts ended in different states of the spins. ", "r²SCAN": 0.347, "PBEsol": 0.37, "RPBE": 0.348, "PBEsol+SOC": 0.363}, {"member": "the 1.75 nm (110) film of Au (fcc), along [1-10]", "r²SCAN": 0.915, "PBEsol": 0.928, "RPBE": 0.883, "PBEsol+SOC": 0.916}, {"member": "the 1.75 nm (110) film of HfN (rock salt), along [1-10]", "note": "It has moments in r²SCAN, unlike the bulk in these runs. r²SCAN tends to overestimate a metal's moments, so they may be too large or spurious.", "r²SCAN": 0.831, "PBEsol": 0.9, "RPBE": 0.845}, {"member": "the 1.75 nm (110) film of Rh (fcc), along [1-10]", "note": "It has moments in r²SCAN, unlike the bulk in these runs. r²SCAN tends to overestimate a metal's moments, so they may be too large or spurious. The methods differ by over half on the largest moment, which is part of their spread.", "r²SCAN": 1.51, "PBEsol": 1.68, "RPBE": 1.61, "PBEsol+SOC": 1.59}, {"member": "the 1.75 nm (112) film of NbP (TaAs type) whose faces are the two unlike sides of one cut, with the upper ending in Nb, along [1-10]", "note": "It has moments in r²SCAN, unlike the bulk in these runs. r²SCAN tends to overestimate a metal's moments, so they may be too large or spurious. The methods differ by over half on the largest moment, which is part of their spread.", "r²SCAN": 0.124, "PBEsol": 0.158, "RPBE": 0.151, "PBEsol+SOC": 0.157}, {"member": "the 1.76 nm (0001) film of NbSi2 (C40), along [11-20]", "r²SCAN": 0.409, "PBEsol": 0.428, "RPBE": 0.42, "PBEsol+SOC": 0.42}, {"member": "the 1.76 nm (001) film of TaAs (TaAs type) whose faces are the two unlike sides of one cut, with the upper ending in Ta, along [010]", "note": "It has moments in r²SCAN, unlike the bulk in these runs. r²SCAN tends to overestimate a metal's moments, so they may be too large or spurious.", "r²SCAN": 0.233, "PBEsol": 0.339, "RPBE": 0.263}, {"member": "the 1.76 nm (100) film of Nb3Al (A15) with both faces ending in Al and Nb, along [010]", "note": "It has moments in r²SCAN, unlike the bulk in these runs. r²SCAN tends to overestimate a metal's moments, so they may be too large or spurious. The methods differ by over half on the largest moment, which is part of their spread.", "r²SCAN": 0.422, "PBEsol": 0.471, "RPBE": 0.439, "PBEsol+SOC": 0.451}, {"member": "the 1.76 nm (100) film of Pt (fcc), along [011]", "PBEsol": 1.63, "r²SCAN": 1.56, "RPBE": 1.55, "PBEsol+SOC": 1.31}, {"member": "the 1.76 nm (100) film of TaN (rock salt), along [011]", "note": "In this crystal's thicker (100) films even the interior relaxes away from rock salt, by about 0.2 Å, to below the ideal crystal that is our reference. So on the whole the excess energy for each area keeps falling with thickness (in r²SCAN from 1.03 J/m² at 0.44 nm to −0.61 at 3.08 nm), and isn't a surface energy. Nor is the conductance over the bulk's only an effect of size.", "r²SCAN": 1.18, "PBEsol": 1.23, "RPBE": 1.18, "PBEsol+SOC": 1.17}, {"member": "the 1.76 nm (101) film of Ta2Si (CuAl2 type) with both faces ending in Ta that, as cut, lies 0.34 Å above the next layer, of Si, along [1-1-1]", "r²SCAN": 0.261, "PBEsol": 0.254, "RPBE": 0.253, "PBEsol+SOC": 0.197}, {"member": "the 1.76 nm (11-20) film of Ru (hcp), along [0001]", "note": "It has moments in r²SCAN, unlike the bulk in these runs. r²SCAN tends to overestimate a metal's moments, so they may be too large or spurious. The methods differ by over half on the largest moment, which is part of their spread.", "r²SCAN": 1.08, "PBEsol": 1.15, "RPBE": 1.06, "PBEsol+SOC": 1.02}, {"member": "the 1.76 nm (11-20) film of TaN (WC type), along [0001]", "note": "It has moments in r²SCAN, unlike the bulk in these runs. r²SCAN tends to overestimate a metal's moments, so they may be too large or spurious.", "r²SCAN": 0.241, "PBEsol": 0.299, "RPBE": 0.251}, {"member": "the 1.76 nm (110) film of Os2Al3 (Os2Al3 type), along [1-10]", "r²SCAN": 0.536, "PBEsol": 0.549, "RPBE": 0.525, "PBEsol+SOC": 0.482}, {"member": "the 1.76 nm (111) film of Rh (fcc), along [10-1]", "note": "The density hadn't fully settled in the relaxation's last step, so the structure and the moments that are listed with it are less sure. It has moments in r²SCAN, unlike the bulk in these runs. r²SCAN tends to overestimate a metal's moments, so they may be too large or spurious. The largest moment in r²SCAN was 0.44 μB in the relaxation, and 0.25 μB in a final run from those moments, with a narrower smearing and denser k-points, so the moments are unsure. The methods differ by over half on the largest moment, which is part of their spread.", "r²SCAN": 1.86, "PBEsol": 1.86, "RPBE": 1.79, "PBEsol+SOC": 1.82}, {"member": "the 1.77 nm (001) film of NbAs (TaAs type) whose faces are the two unlike sides of one cut, with the upper ending in Nb, along [010]", "note": "It has moments in r²SCAN, unlike the bulk in these runs. r²SCAN tends to overestimate a metal's moments, so they may be too large or spurious.", "r²SCAN": 0.229, "PBEsol": 0.329, "RPBE": 0.27}, {"member": "the 1.77 nm (10-10) film of WC (WC type) whose faces are the two unlike sides of one cut, with the upper ending in C, along [0001]", "note": "It has moments in r²SCAN, unlike the bulk in these runs. r²SCAN tends to overestimate a metal's moments, so they may be too large or spurious. The methods differ by over half on the largest moment, which is part of their spread. In r²SCAN two starts ended in different states of the spins. ", "r²SCAN": 0.445, "PBEsol": 0.524, "RPBE": 0.497, "PBEsol+SOC": 0.495}, {"member": "the 1.77 nm (100) film of CoSi2 (fluorite) with both faces ending in Si, along [011]", "r²SCAN": 0.835, "PBEsol": 0.844, "RPBE": 0.823}, {"member": "the 1.77 nm (110) film of Ir (fcc), along [1-10]", "r²SCAN": 1.47, "PBEsol": 1.48, "RPBE": 1.44, "PBEsol+SOC": 1.36}, {"member": "the 1.77 nm (111) film of CoSi (B20) whose faces are the two unlike sides of one cut, with the upper ending in Co that, as cut, lies 0.71 Å above the next layer, of Si, along [10-1]", "note": "It has moments in r²SCAN, unlike the bulk in these runs. r²SCAN tends to overestimate a metal's moments, so they may be too large or spurious. The methods differ by over half on the largest moment, which is part of their spread.", "r²SCAN": 0.0704, "PBEsol": 0.174, "RPBE": 0.129}, {"member": "the 1.77 nm (111) film of RuSi (CsCl type) with both faces ending in Si, along [10-1]", "r²SCAN": 0.477, "PBEsol": 0.481, "RPBE": 0.47, "PBEsol+SOC": 0.443}, {"member": "the 1.78 nm (0001) film of Co (hcp), along [11-20]", "PBEsol": 1.17, "r²SCAN": 1.1, "RPBE": 1.1}, {"member": "the 1.78 nm (0001) film of Re (hcp), along [11-20]", "r²SCAN": 1.0, "PBEsol": 1.04, "RPBE": 0.998, "PBEsol+SOC": 1.0}, {"member": "the 1.78 nm (001) film of TiSi2 (C49), along [100]", "r²SCAN": 0.288, "PBEsol": 0.289, "RPBE": 0.284}, {"member": "the 1.78 nm (10-10) film of Ta2N (anti-CdI2 type) with both faces ending in Ta that, as cut, lies 0.89 Å above the next layer, of Ta, along [1-210]", "note": "It has moments in r²SCAN, unlike the bulk in these runs. r²SCAN tends to overestimate a metal's moments, so they may be too large or spurious. The methods differ by over half on the largest moment, which is part of their spread.", "r²SCAN": 0.473, "PBEsol": 0.543, "RPBE": 0.512, "PBEsol+SOC": 0.5}, {"member": "the 1.78 nm (10-10) film of TaN (WC type) whose faces are the two unlike sides of one cut, with the upper ending in Ta, along [0001]", "r²SCAN": 0.306, "PBEsol": 0.314, "RPBE": 0.304, "PBEsol+SOC": 0.307}, {"member": "the 1.78 nm (10-10) film of Ti (hcp) with both faces ending in Ti that, as cut, lies 0.85 Å above the next layer, along [1-210]", "note": "It has moments in r²SCAN, unlike the bulk in these runs. r²SCAN tends to overestimate a metal's moments, so they may be too large or spurious. The methods differ by over half on the largest moment, which is part of their spread.", "r²SCAN": 0.556, "PBEsol": 0.679, "RPBE": 0.623}, {"member": "the 1.78 nm (10-11) film of Ti (hcp) with both faces ending in Ti that, as cut, lies 0.37 Å above the next layer, along [1-210]", "note": "It has moments in r²SCAN, unlike the bulk in these runs. r²SCAN tends to overestimate a metal's moments, so they may be too large or spurious. The methods differ by over half on the largest moment, which is part of their spread.", "r²SCAN": 0.497, "PBEsol": 0.612, "RPBE": 0.53}, {"member": "the 1.78 nm (101) film of MoSi2 (C11b) with both faces ending in Si that, as cut, lies 0.99 Å above the next layer, of Mo, along [010]", "r²SCAN": 0.351, "PBEsol": 0.358, "RPBE": 0.345, "PBEsol+SOC": 0.355}, {"member": "the 1.78 nm (101) film of WSi2 (C11b) with both faces ending in Si that, as cut, lies 0.99 Å above the next layer, of W, along [010]", "r²SCAN": 0.383, "PBEsol": 0.394, "RPBE": 0.383, "PBEsol+SOC": 0.386}, {"member": "the 1.78 nm (11-20) film of MoP (WC type), along [0001]", "note": "It has moments in r²SCAN, unlike the bulk in these runs. r²SCAN tends to overestimate a metal's moments, so they may be too large or spurious. The methods differ by over half on the largest moment, which is part of their spread.", "r²SCAN": 0.493, "PBEsol": 0.531, "RPBE": 0.501, "PBEsol+SOC": 0.5}, {"member": "the 1.78 nm (11-20) film of Os (hcp), along [0001]", "note": "The density hadn't fully settled in the relaxation's last step, so the structure and the moments that are listed with it are less sure. It has moments in r²SCAN, unlike the bulk in these runs. r²SCAN tends to overestimate a metal's moments, so they may be too large or spurious. The methods differ by over half on the largest moment, which is part of their spread.", "r²SCAN": 0.958, "PBEsol": 0.979, "RPBE": 0.989, "PBEsol+SOC": 0.771}, {"member": "the 1.78 nm (110) film of Mo (bcc), along [1-1-1]", "r²SCAN": 1.3, "PBEsol": 1.39, "RPBE": 1.32, "PBEsol+SOC": 1.38}, {"member": "the 1.78 nm (110) film of ZrN (rock salt), along [1-10]", "note": "It has moments in r²SCAN, unlike the bulk in these runs. r²SCAN tends to overestimate a metal's moments, so they may be too large or spurious.", "r²SCAN": 0.829, "PBEsol": 0.893, "RPBE": 0.844}, {"member": "the 1.78 nm (111) film of Ir (fcc), along [10-1]", "r²SCAN": 1.78, "PBEsol": 1.77, "RPBE": 1.73, "PBEsol+SOC": 1.69}, {"member": "the 1.78 nm (111) film of OsSi (CsCl type) with both faces ending in Si, along [10-1]", "r²SCAN": 0.463, "PBEsol": 0.488, "RPBE": 0.472, "PBEsol+SOC": 0.397}, {"member": "the 1.79 nm (001) film of PtSi (MnP type) with both faces ending in Si that, as cut, lies 0.66 Å above the next layer, of Pt, along [010]", "r²SCAN": 0.444, "PBEsol": 0.448, "RPBE": 0.435, "PBEsol+SOC": 0.439}, {"member": "the 1.79 nm (100) film of Al (fcc), along [011]", "r²SCAN": 1.32, "PBEsol": 1.38, "RPBE": 1.35}, {"member": "the 1.79 nm (100) film of NiSi (MnP type) with both faces ending in Si that, as cut, lies 0.87 Å above the next layer, of Ni, along [010]", "r²SCAN": 0.548, "PBEsol": 0.551, "RPBE": 0.531}, {"member": "the 1.79 nm (100) film of NiSi2 (fluorite) with both faces ending in Si, along [011]", "r²SCAN": 0.583, "PBEsol": 0.621, "RPBE": 0.662}, {"member": "the 1.79 nm (100) film of TaC (rock salt), along [011]", "r²SCAN": 1.04, "PBEsol": 1.05, "RPBE": 1.03, "PBEsol+SOC": 1.01}, {"member": "the 1.79 nm (110) film of W (bcc), along [1-1-1]", "r²SCAN": 1.01, "PBEsol": 1.09, "RPBE": 1.03, "PBEsol+SOC": 1.0}, {"member": "the 1.80 nm (10-10) film of Ni2Al3 (D513) with both faces ending in Al, along [1-210]", "r²SCAN": 0.497, "PBEsol": 0.513, "RPBE": 0.499}, {"member": "the 1.80 nm (100) film of HfN (rock salt), along [011]", "r²SCAN": 0.953, "PBEsol": 0.996, "RPBE": 0.951, "PBEsol+SOC": 0.974}, {"member": "the 1.80 nm (110) film of CoAl (CsCl type), along [001]", "PBEsol": 0.554, "r²SCAN": 0.53, "RPBE": 0.53}, {"member": "the 1.80 nm (110) film of Pt (fcc), along [1-10]", "PBEsol": 1.85, "r²SCAN": 1.77, "RPBE": 1.76, "PBEsol+SOC": 1.35}, {"member": "the 1.80 nm (110) film of TiN (rock salt), along [1-10]", "note": "It has moments in r²SCAN, unlike the bulk in these runs. r²SCAN tends to overestimate a metal's moments, so they may be too large or spurious. The methods differ by over half on the largest moment, which is part of their spread.", "r²SCAN": 0.769, "PBEsol": 0.814, "RPBE": 0.795}, {"member": "the 1.80 nm (111) film of Co (fcc), along [10-1]", "note": "A start with moments didn't settle or gave no result, so a lower magnetic state may be missed.", "PBEsol": 1.3, "r²SCAN": 1.14, "RPBE": 1.23}, {"member": "the 1.80 nm (111) film of Ni (fcc), along [10-1]", "PBEsol": 1.61, "r²SCAN": 1.51, "RPBE": 1.51}, {"member": "the 1.80 nm (111) film of RhAl (CsCl type) with both faces ending in Al, along [10-1]", "r²SCAN": 0.447, "PBEsol": 0.456, "RPBE": 0.449, "PBEsol+SOC": 0.458}, {"member": "the 1.80 nm (112) film of TaAs (TaAs type) whose faces are the two unlike sides of one cut, with the upper ending in Ta, along [1-10]", "note": "It has moments in r²SCAN, unlike the bulk in these runs. r²SCAN tends to overestimate a metal's moments, so they may be too large or spurious. The methods differ by over half on the largest moment, which is part of their spread. PBEsol's state has some spin, which PBEsol+SOC leaves out, so their difference needn't have the size, or even the sign, of spin–orbit coupling's own effect. In r²SCAN the conductance changes by over half within 0.1 eV of the chemical potential, so a small error in the levels would move it much.", "r²SCAN": 0.0679, "PBEsol": 0.148, "RPBE": 0.121, "PBEsol+SOC": 0.143}, {"member": "the 1.81 nm (110) film of MoSi2 (C11b), along [1-1-1]", "r²SCAN": 0.274, "PBEsol": 0.313, "RPBE": 0.291, "PBEsol+SOC": 0.294}, {"member": "the 1.81 nm (111) film of Pt (fcc), along [10-1]", "PBEsol": 1.88, "r²SCAN": 1.8, "RPBE": 1.78, "PBEsol+SOC": 1.54}, {"member": "the 1.81 nm (111) film of RuAl (CsCl type) with both faces ending in Al, along [10-1]", "r²SCAN": 0.825, "PBEsol": 0.835, "RPBE": 0.808, "PBEsol+SOC": 0.805}, {"member": "the 1.81 nm (111) film of Ta (bcc), along [10-1]", "note": "It has moments in r²SCAN, unlike the bulk in these runs. r²SCAN tends to overestimate a metal's moments, so they may be too large or spurious. The methods differ by over half on the largest moment, which is part of their spread.", "r²SCAN": 0.6, "PBEsol": 0.728, "RPBE": 0.714, "PBEsol+SOC": 0.681}, {"member": "the 1.81 nm (112) film of NbAs (TaAs type) whose faces are the two unlike sides of one cut, with the upper ending in Nb, along [1-10]", "note": "It has moments in r²SCAN, unlike the bulk in these runs. r²SCAN tends to overestimate a metal's moments, so they may be too large or spurious. The methods differ by over half on the largest moment, which is part of their spread. In r²SCAN two starts ended in different states of the spins, and this is the lowest that we found. In r²SCAN the conductance changes by over half within 0.1 eV of the chemical potential, so a small error in the levels would move it much.", "r²SCAN": 0.0399, "PBEsol": 0.148, "RPBE": 0.104}, {"member": "the 1.82 nm (001) film of HfSi2 (C49), along [100]", "r²SCAN": 0.27, "PBEsol": 0.277, "RPBE": 0.258, "PBEsol+SOC": 0.25}, {"member": "the 1.82 nm (100) film of Ta (bcc), along [001]", "r²SCAN": 1.2, "PBEsol": 1.24, "RPBE": 1.19, "PBEsol+SOC": 1.23}, {"member": "the 1.82 nm (110) film of NiAl (CsCl type), along [001]", "r²SCAN": 0.982, "PBEsol": 0.989, "RPBE": 0.954}, {"member": "the 1.82 nm (110) film of TiSi2 (C49) with both faces ending in Si that, as cut, lies 0.40 Å above the next layer, of Si, along [001]", "r²SCAN": 0.276, "PBEsol": 0.268, "RPBE": 0.264}, {"member": "the 1.82 nm (110) film of WSi2 (C11b), along [1-1-1]", "r²SCAN": 0.327, "PBEsol": 0.387, "RPBE": 0.371, "PBEsol+SOC": 0.312}, {"member": "the 1.82 nm (111) film of IrAl (CsCl type) with both faces ending in Al, along [10-1]", "r²SCAN": 0.399, "PBEsol": 0.406, "RPBE": 0.395, "PBEsol+SOC": 0.39}, {"member": "the 1.82 nm (111) film of Mo (bcc), along [10-1]", "r²SCAN": 0.39, "PBEsol": 0.418, "RPBE": 0.402, "PBEsol+SOC": 0.398}, {"member": "the 1.82 nm (111) film of Nb (bcc), along [10-1]", "note": "It has moments in r²SCAN, unlike the bulk in these runs. r²SCAN tends to overestimate a metal's moments, so they may be too large or spurious. The methods differ by over half on the largest moment, which is part of their spread.", "r²SCAN": 0.595, "PBEsol": 0.644, "RPBE": 0.64, "PBEsol+SOC": 0.631}, {"member": "the 1.82 nm (111) film of OsAl (CsCl type) with both faces ending in Al, along [10-1]", "r²SCAN": 0.808, "PBEsol": 0.828, "RPBE": 0.799, "PBEsol+SOC": 0.751}, {"member": "the 1.83 nm (001) film of TiAl (L10) with both faces ending in Al, along [1-10]", "note": "Its planes and directions are indexed in the four-atom, face-centred cell.", "r²SCAN": 0.675, "PBEsol": 0.71, "RPBE": 0.666}, {"member": "the 1.83 nm (001) film of ZrSi2 (C49), along [100]", "r²SCAN": 0.247, "PBEsol": 0.254, "RPBE": 0.234, "PBEsol+SOC": 0.251}, {"member": "the 1.83 nm (100) film of Al2Sc (C15) with both faces ending in Al, along [011]", "r²SCAN": 0.36, "PBEsol": 0.369, "RPBE": 0.35}, {"member": "the 1.83 nm (100) film of Nb (bcc), along [001]", "r²SCAN": 1.2, "PBEsol": 1.21, "RPBE": 1.18, "PBEsol+SOC": 1.2}, {"member": "the 1.83 nm (100) film of TaP (TaAs type), along [010]", "note": "It has moments in r²SCAN, unlike the bulk in these runs. r²SCAN tends to overestimate a metal's moments, so they may be too large or spurious. The methods differ by over half on the largest moment, which is part of their spread. In r²SCAN the conductance changes by over half within 0.1 eV of the chemical potential, so a small error in the levels would move it much.", "r²SCAN": 0.166, "PBEsol": 0.203, "RPBE": 0.159, "PBEsol+SOC": 0.168}, {"member": "the 1.83 nm (100) film of ZrN (rock salt), along [011]", "r²SCAN": 1.01, "PBEsol": 1.04, "RPBE": 1.0, "PBEsol+SOC": 1.02}, {"member": "the 1.83 nm (101) film of Al3Ti (D022) with both faces ending in Al that, as cut, lies 0.87 Å above the next layer, of Al, along [010]", "r²SCAN": 0.427, "PBEsol": 0.424, "RPBE": 0.416}, {"member": "the 1.83 nm (110) film of Al (fcc), along [1-10]", "r²SCAN": 1.27, "PBEsol": 1.33, "RPBE": 1.32}, {"member": "the 1.83 nm (110) film of TiAl (L10) with both faces ending in Al, along [1-10]", "note": "Its planes and directions are indexed in the four-atom, face-centred cell. It has moments in r²SCAN, unlike the bulk in these runs. r²SCAN tends to overestimate a metal's moments, so they may be too large or spurious. The methods differ by over half on the largest moment, which is part of their spread.", "r²SCAN": 0.575, "PBEsol": 0.718, "RPBE": 0.685}, {"member": "the 1.83 nm (111) film of TiN (rock salt) with both faces ending in Ti, along [10-1]", "note": "It has moments in r²SCAN, unlike the bulk in these runs. r²SCAN tends to overestimate a metal's moments, so they may be too large or spurious.", "r²SCAN": 0.613, "PBEsol": 0.637, "RPBE": 0.605}, {"member": "the 1.83 nm (111) film of W (bcc), along [10-1]", "r²SCAN": 0.382, "PBEsol": 0.414, "RPBE": 0.394, "PBEsol+SOC": 0.381}, {"member": "the 1.83 nm (112) film of Al3Ti (D022), along [11-1]", "note": "It has moments in r²SCAN, unlike the bulk in these runs. r²SCAN tends to overestimate a metal's moments, so they may be too large or spurious. The methods differ by over half on the largest moment, which is part of their spread.", "r²SCAN": 0.351, "PBEsol": 0.368, "RPBE": 0.36}, {"member": "the 1.83 nm (112) film of Pt2Si (space group I4/mmm), along [11-1]", "r²SCAN": 0.514, "PBEsol": 0.54, "RPBE": 0.498, "PBEsol+SOC": 0.495}, {"member": "the 1.84 nm (001) film of PdSi (MnP type) with both faces ending in Si that, as cut, lies 0.73 Å above the next layer, of Pd, along [010]", "r²SCAN": 0.473, "PBEsol": 0.479, "RPBE": 0.476, "PBEsol+SOC": 0.478}, {"member": "the 1.84 nm (010) film of NiSi (MnP type), along [100]", "r²SCAN": 0.61, "PBEsol": 0.614, "RPBE": 0.591}, {"member": "the 1.84 nm (10-10) film of Cu2Al3 (D513) with both faces ending in Al, along [1-210]", "r²SCAN": 0.605, "PBEsol": 0.616, "RPBE": 0.594}, {"member": "the 1.84 nm (100) film of Al3Sc (L12) with both faces ending in Al, along [010]", "r²SCAN": 0.493, "PBEsol": 0.496, "RPBE": 0.483}, {"member": "the 1.84 nm (100) film of CoAl (CsCl type) with both faces ending in Al, along [010]", "PBEsol": 0.573, "r²SCAN": 0.508, "RPBE": 0.518}, {"member": "the 1.84 nm (100) film of NbP (TaAs type), along [010]", "note": "It has moments in r²SCAN, unlike the bulk in these runs. r²SCAN tends to overestimate a metal's moments, so they may be too large or spurious. The methods differ by over half on the largest moment, which is part of their spread. In r²SCAN, PBEsol, RPBE and PBEsol+SOC the conductance changes by over half within 0.1 eV of the chemical potential, so a small error in the levels would move it much. In RPBE two starts ended in different states of the spins. ", "r²SCAN": 0.166, "PBEsol": 0.181, "RPBE": 0.174, "PBEsol+SOC": 0.178}, {"member": "the 1.84 nm (11-20) film of Co (hcp), along [0001]", "note": "A start with moments didn't settle or gave no result, so a lower magnetic state may be missed.", "PBEsol": 1.05, "r²SCAN": 1.03, "RPBE": 1.04}, {"member": "the 1.84 nm (110) film of Co (fcc), along [1-10]", "note": "A start with moments didn't settle or gave no result, so a lower magnetic state may be missed.", "PBEsol": 1.36, "r²SCAN": 1.18, "RPBE": 1.3}, {"member": "the 1.84 nm (110) film of CuAl2 (θ phase) with both faces ending in Al that, as cut, lies 1.35 Å above the next layer, of Al, along [001]", "r²SCAN": 0.822, "PBEsol": 0.869, "RPBE": 0.866}, {"member": "the 1.84 nm (110) film of Ni (fcc), along [1-10]", "PBEsol": 1.53, "r²SCAN": 1.53, "RPBE": 1.47}, {"member": "the 1.84 nm (111) film of Al (fcc), along [10-1]", "r²SCAN": 1.19, "PBEsol": 1.23, "RPBE": 1.21}, {"member": "the 1.84 nm (111) film of CoSi2 (fluorite) with both faces ending in Si that, as cut, lies 0.77 Å above the next layer, of Co, along [10-1]", "r²SCAN": 0.823, "PBEsol": 0.817, "RPBE": 0.799}, {"member": "the 1.85 nm (0001) film of WC (WC type) with both faces ending in W, along [11-20]", "r²SCAN": 0.329, "PBEsol": 0.373, "RPBE": 0.339, "PBEsol+SOC": 0.374}, {"member": "the 1.85 nm (010) film of TiSi2 (C54) with both faces ending in Si that, as cut, lies 0.72 Å above the next layer, of Ti, along [100]", "r²SCAN": 0.559, "PBEsol": 0.558, "RPBE": 0.548}, {"member": "the 1.85 nm (100) film of Ag (fcc), along [011]", "r²SCAN": 0.866, "PBEsol": 0.882, "RPBE": 0.819, "PBEsol+SOC": 0.881}, {"member": "the 1.85 nm (111) film of ScAl (CsCl type) with both faces ending in Al, along [10-1]", "r²SCAN": 0.25, "PBEsol": 0.242, "RPBE": 0.242}, {"member": "the 1.85 nm (111) film of TiAl (L10), along [1-10]", "note": "Its planes and directions are indexed in the four-atom, face-centred cell. A start with moments didn't settle or gave no result, so a lower magnetic state may be missed. It has moments in r²SCAN, unlike the bulk in these runs. r²SCAN tends to overestimate a metal's moments, so they may be too large or spurious. The methods differ by over half on the largest moment, which is part of their spread.", "r²SCAN": 0.415, "PBEsol": 0.599, "RPBE": 0.508}, {"member": "the 1.86 nm (0001) film of Ti (hcp), along [11-20]", "note": "It has moments in r²SCAN, unlike the bulk in these runs. r²SCAN tends to overestimate a metal's moments, so they may be too large or spurious. The methods differ by over half on the largest moment, which is part of their spread.", "r²SCAN": 0.55, "PBEsol": 0.842, "RPBE": 0.596}, {"member": "the 1.86 nm (100) film of Au (fcc), along [011]", "r²SCAN": 0.864, "PBEsol": 0.874, "RPBE": 0.839, "PBEsol+SOC": 0.868}, {"member": "the 1.86 nm (100) film of NiAl (CsCl type) with both faces ending in Al, along [010]", "r²SCAN": 0.974, "PBEsol": 0.989, "RPBE": 0.979}, {"member": "the 1.86 nm (100) film of ScAl (CsCl type) with both faces ending in Al, along [010]", "r²SCAN": 0.389, "PBEsol": 0.39, "RPBE": 0.397}, {"member": "the 1.86 nm (101) film of Ru2Al3 (Os2Al3 type) with both faces ending in Al that, as cut, lies 0.58 Å above the next layer, of Al, along [010]", "r²SCAN": 0.52, "PBEsol": 0.525, "RPBE": 0.505, "PBEsol+SOC": 0.52}, {"member": "the 1.86 nm (110) film of CoSi (B20) with both faces ending in Si that, as cut, lies 0.58 Å above the next layer, of Co and Si, along [001]", "note": "It has moments in r²SCAN, unlike the bulk in these runs. r²SCAN tends to overestimate a metal's moments, so they may be too large or spurious. The methods differ by over half on the largest moment, which is part of their spread.", "r²SCAN": 0.136, "PBEsol": 0.216, "RPBE": 0.192}, {"member": "the 1.86 nm (110) film of RuSi (CsCl type), along [001]", "r²SCAN": 0.66, "PBEsol": 0.682, "RPBE": 0.669, "PBEsol+SOC": 0.649}, {"member": "the 1.86 nm (111) film of NiSi2 (fluorite) with both faces ending in Si that, as cut, lies 0.78 Å above the next layer, of Ni, along [10-1]", "r²SCAN": 0.475, "PBEsol": 0.497, "RPBE": 0.498}, {"member": "the 1.87 nm (01-11) film of Ta2N (anti-CdI2 type) with both faces ending in Ta that, as cut, lies 0.18 Å above the next layer, of N, along [2-1-10]", "r²SCAN": 0.614, "PBEsol": 0.618, "RPBE": 0.605, "PBEsol+SOC": 0.557}, {"member": "the 1.87 nm (101) film of CuAl2 (θ phase) with both faces ending in Al that, as cut, lies 0.34 Å above the next layer, of Cu, along [1-1-1]", "r²SCAN": 0.602, "PBEsol": 0.626, "RPBE": 0.614}, {"member": "the 1.87 nm (110) film of OsSi (CsCl type), along [001]", "r²SCAN": 0.598, "PBEsol": 0.662, "RPBE": 0.646, "PBEsol+SOC": 0.592}, {"member": "the 1.87 nm (110) film of Ta (bcc), along [1-1-1]", "r²SCAN": 1.36, "PBEsol": 1.41, "RPBE": 1.34, "PBEsol+SOC": 1.39}, {"member": "the 1.87 nm (110) film of TaN (rock salt), along [1-10]", "note": "In this crystal's thicker (110) films even the interior relaxes away from rock salt, by about 0.2 Å, to below the ideal crystal that is our reference. So the excess energy for each area keeps falling with thickness (in r²SCAN from 2.11 J/m² at 0.47 nm to 1.21 at 1.87 nm), and isn't a surface energy. Nor is the conductance over the bulk's only an effect of size. It has moments in r²SCAN, unlike the bulk in these runs. r²SCAN tends to overestimate a metal's moments, so they may be too large or spurious.", "r²SCAN": 0.501, "PBEsol": 0.577, "RPBE": 0.513}, {"member": "the 1.87 nm (111) film of CoAl (CsCl type) with both faces ending in Al, along [10-1]", "PBEsol": 0.465, "r²SCAN": 0.44, "RPBE": 0.449}, {"member": "the 1.88 nm (0001) film of TaN (WC type) with both faces ending in Ta, along [11-20]", "note": "It has moments in r²SCAN, unlike the bulk in these runs. r²SCAN tends to overestimate a metal's moments, so they may be too large or spurious. The methods differ by over half on the largest moment, which is part of their spread. In r²SCAN two starts ended in different states of the spins, and this is the lowest that we found.", "r²SCAN": 0.276, "PBEsol": 0.366, "RPBE": 0.364, "PBEsol+SOC": 0.347}, {"member": "the 1.88 nm (001) film of IrSi (MnP type) with both faces ending in Si that, as cut, lies 0.89 Å above the next layer, of Ir, along [010]", "r²SCAN": 0.624, "PBEsol": 0.651, "RPBE": 0.615, "PBEsol+SOC": 0.624}, {"member": "the 1.88 nm (10-10) film of Ru (hcp) with both faces ending in Ru that, as cut, lies 0.78 Å above the next layer, along [1-210]", "note": "It has moments in r²SCAN, unlike the bulk in these runs. r²SCAN tends to overestimate a metal's moments, so they may be too large or spurious. The methods differ by over half on the largest moment, which is part of their spread.", "r²SCAN": 1.28, "PBEsol": 1.31, "RPBE": 1.26}, {"member": "the 1.88 nm (101) film of Al3Hf (D022) with both faces ending in Al that, as cut, lies 0.90 Å above the next layer, of Al, along [010]", "note": "An atom moved by 0.7 Å from the ideal cut, so this has partly rebuilt itself, and may no longer have the named faces or the crystal's packing.", "r²SCAN": 0.402, "PBEsol": 0.399, "RPBE": 0.394, "PBEsol+SOC": 0.393}, {"member": "the 1.88 nm (101) film of Os2Al3 (Os2Al3 type) with both faces ending in Al that, as cut, lies 0.59 Å above the next layer, of Al, along [010]", "note": "It has moments in r²SCAN, unlike the bulk in these runs. r²SCAN tends to overestimate a metal's moments, so they may be too large or spurious. The methods differ by over half on the largest moment, which is part of their spread. PBEsol's state has some spin, which PBEsol+SOC leaves out, so their difference needn't have the size, or even the sign, of spin–orbit coupling's own effect.", "r²SCAN": 0.423, "PBEsol": 0.594, "RPBE": 0.522, "PBEsol+SOC": 0.485}, {"member": "the 1.88 nm (110) film of Al3Sc (L12) with both faces ending in Al, along [001]", "r²SCAN": 0.509, "PBEsol": 0.509, "RPBE": 0.509}, {"member": "the 1.88 nm (110) film of CoSi2 (fluorite), along [1-10]", "r²SCAN": 0.659, "PBEsol": 0.673, "RPBE": 0.648}, {"member": "the 1.88 nm (110) film of Nb (bcc), along [1-1-1]", "r²SCAN": 1.39, "PBEsol": 1.44, "RPBE": 1.39, "PBEsol+SOC": 1.42}, {"member": "the 1.88 nm (110) film of PtAl2 (fluorite), along [1-10]", "r²SCAN": 0.659, "PBEsol": 0.66, "RPBE": 0.635, "PBEsol+SOC": 0.607}, {"member": "the 1.88 nm (112) film of Al3Hf (D022), along [11-1]", "r²SCAN": 0.335, "PBEsol": 0.344, "RPBE": 0.344, "PBEsol+SOC": 0.326}, {"member": "the 1.89 nm (001) film of Pt2Si (space group I4/mmm) with both faces ending in Si, along [010]", "r²SCAN": 0.434, "PBEsol": 0.437, "RPBE": 0.42, "PBEsol+SOC": 0.419}, {"member": "the 1.89 nm (110) film of HfSi2 (C49) with both faces ending in Si that, as cut, lies 0.38 Å above the next layer, of Si, along [001]", "r²SCAN": 0.246, "PBEsol": 0.255, "RPBE": 0.243, "PBEsol+SOC": 0.241}, {"member": "the 1.89 nm (110) film of RhAl (CsCl type), along [001]", "r²SCAN": 0.525, "PBEsol": 0.541, "RPBE": 0.531, "PBEsol+SOC": 0.536}, {"member": "the 1.89 nm (111) film of Al3Sc (L12), along [10-1]", "r²SCAN": 0.385, "PBEsol": 0.378, "RPBE": 0.379}, {"member": "the 1.90 nm (0001) film of VSi2 (C40), along [11-20]", "note": "It has moments in r²SCAN, unlike the bulk in these runs. r²SCAN tends to overestimate a metal's moments, so they may be too large or spurious.", "r²SCAN": 0.265, "PBEsol": 0.378, "RPBE": 0.32}, {"member": "the 1.90 nm (10-10) film of Os (hcp) with both faces ending in Os that, as cut, lies 0.79 Å above the next layer, along [1-210]", "note": "It has moments in r²SCAN, unlike the bulk in these runs. r²SCAN tends to overestimate a metal's moments, so they may be too large or spurious. The methods differ by over half on the largest moment, which is part of their spread.", "r²SCAN": 1.2, "PBEsol": 1.15, "RPBE": 1.13, "PBEsol+SOC": 1.09}, {"member": "the 1.90 nm (10-10) film of Pd2Al3 (D513) with both faces ending in Al, along [1-210]", "r²SCAN": 0.462, "PBEsol": 0.47, "RPBE": 0.451, "PBEsol+SOC": 0.467}, {"member": "the 1.90 nm (10-10) film of Pt2Al3 (space group P-3m1) with both faces ending in Al, along [1-210]", "r²SCAN": 0.398, "PBEsol": 0.395, "RPBE": 0.388, "PBEsol+SOC": 0.378}, {"member": "the 1.90 nm (10-11) film of Re (hcp) with both faces ending in Re that, as cut, lies 0.35 Å above the next layer, along [1-210]", "r²SCAN": 0.948, "PBEsol": 0.981, "RPBE": 0.942, "PBEsol+SOC": 0.819}, {"member": "the 1.90 nm (100) film of RuSi (CsCl type) with both faces ending in Si, along [010]", "r²SCAN": 0.643, "PBEsol": 0.66, "RPBE": 0.656, "PBEsol+SOC": 0.655}, {"member": "the 1.90 nm (110) film of RuAl (CsCl type), along [001]", "note": "It has moments in r²SCAN, unlike the bulk in these runs. r²SCAN tends to overestimate a metal's moments, so they may be too large or spurious. The methods differ by over half on the largest moment, which is part of their spread.", "r²SCAN": 1.18, "PBEsol": 1.23, "RPBE": 1.18, "PBEsol+SOC": 1.19}, {"member": "the 1.90 nm (111) film of Ag (fcc), along [10-1]", "r²SCAN": 0.904, "PBEsol": 0.931, "RPBE": 0.864, "PBEsol+SOC": 0.932}, {"member": "the 1.91 nm (001) film of RhSi (MnP type) with both faces ending in Si that, as cut, lies 0.93 Å above the next layer, of Rh, along [010]", "r²SCAN": 0.4, "PBEsol": 0.402, "RPBE": 0.393, "PBEsol+SOC": 0.398}, {"member": "the 1.91 nm (10-10) film of Re (hcp) with both faces ending in Re that, as cut, lies 0.80 Å above the next layer, along [1-210]", "r²SCAN": 1.02, "PBEsol": 1.04, "RPBE": 1.0, "PBEsol+SOC": 0.868}, {"member": "the 1.91 nm (100) film of OsSi (CsCl type) with both faces ending in Si, along [010]", "note": "It has moments in r²SCAN, unlike the bulk in these runs. r²SCAN tends to overestimate a metal's moments, so they may be too large or spurious. The methods differ by over half on the largest moment, which is part of their spread. In r²SCAN two starts ended in different states of the spins, and this is the lowest that we found. PBEsol's state has some spin, which PBEsol+SOC leaves out, so their difference needn't have the size, or even the sign, of spin–orbit coupling's own effect.", "r²SCAN": 0.542, "PBEsol": 0.673, "RPBE": 0.641, "PBEsol+SOC": 0.631}, {"member": "the 1.91 nm (100) film of TiN (rock salt), along [011]", "r²SCAN": 1.2, "PBEsol": 1.21, "RPBE": 1.17}, {"member": "the 1.91 nm (110) film of IrAl (CsCl type), along [001]", "r²SCAN": 0.482, "PBEsol": 0.489, "RPBE": 0.478, "PBEsol+SOC": 0.48}, {"member": "the 1.91 nm (110) film of OsAl (CsCl type), along [001]", "r²SCAN": 1.15, "PBEsol": 1.12, "RPBE": 1.11, "PBEsol+SOC": 1.02}, {"member": "the 1.91 nm (110) film of ScAl (CsCl type), along [001]", "r²SCAN": 0.396, "PBEsol": 0.391, "RPBE": 0.397}, {"member": "the 1.91 nm (110) film of ZrSi2 (C49) with both faces ending in Si that, as cut, lies 0.37 Å above the next layer, of Si, along [001]", "r²SCAN": 0.229, "PBEsol": 0.23, "RPBE": 0.226, "PBEsol+SOC": 0.229}, {"member": "the 1.91 nm (111) film of Au (fcc), along [10-1]", "r²SCAN": 0.907, "PBEsol": 0.939, "RPBE": 0.874, "PBEsol+SOC": 0.943}, {"member": "the 1.91 nm (111) film of TaN (rock salt) with both faces ending in Ta, along [10-1]", "r²SCAN": 0.957, "PBEsol": 0.961, "RPBE": 0.935, "PBEsol+SOC": 0.902}, {"member": "the 1.93 nm (0001) film of Al3Ir (space group P6_3/mmc) with both faces ending in Al that, as cut, lies 1.32 Å above the next layer, of Al and Ir, along [11-20]", "note": "It has moments in r²SCAN, unlike the bulk in these runs. r²SCAN tends to overestimate a metal's moments, so they may be too large or spurious.", "r²SCAN": 0.308, "PBEsol": 0.353, "RPBE": 0.339}, {"member": "the 1.93 nm (001) film of Al3Ti (D022) with both faces ending in Al, along [010]", "r²SCAN": 0.328, "PBEsol": 0.318, "RPBE": 0.342}, {"member": "the 1.93 nm (111) film of TaC (rock salt) with both faces ending in Ta, along [10-1]", "r²SCAN": 0.534, "PBEsol": 0.589, "RPBE": 0.557, "PBEsol+SOC": 0.551}, {"member": "the 1.94 nm (001) film of Al3Zr (D023) with both faces ending in Al that, as cut, lies 2.14 Å above the next layer, of Al and Zr, along [010]", "r²SCAN": 0.497, "PBEsol": 0.504, "RPBE": 0.494, "PBEsol+SOC": 0.498}, {"member": "the 1.94 nm (10-10) film of Al3Ir (space group P6_3/mmc) with both faces ending in Al, along [1-210]", "note": "An atom moved by 1.3 Å from the ideal cut, so this has partly rebuilt itself, and may no longer have the named faces or the crystal's packing.", "r²SCAN": 0.366, "PBEsol": 0.373, "RPBE": 0.365, "PBEsol+SOC": 0.365}, {"member": "the 1.94 nm (100) film of IrSi (MnP type) with both faces ending in Si that, as cut, lies 1.00 Å above the next layer, of Ir, along [010]", "r²SCAN": 0.612, "PBEsol": 0.631, "RPBE": 0.606, "PBEsol+SOC": 0.603}, {"member": "the 1.94 nm (100) film of RhAl (CsCl type) with both faces ending in Al, along [010]", "note": "It has moments in r²SCAN, unlike the bulk in these runs. r²SCAN tends to overestimate a metal's moments, so they may be too large or spurious.", "r²SCAN": 0.567, "PBEsol": 0.663, "RPBE": 0.61}, {"member": "the 1.94 nm (100) film of RuAl (CsCl type) with both faces ending in Al, along [010]", "r²SCAN": 0.992, "PBEsol": 1.01, "RPBE": 0.973, "PBEsol+SOC": 0.99}, {"member": "the 1.95 nm (001) film of MoSi2 (C11b) with both faces ending in Si that, as cut, lies 1.29 Å above the next layer, of Mo, along [010]", "r²SCAN": 0.195, "PBEsol": 0.215, "RPBE": 0.2, "PBEsol+SOC": 0.212}, {"member": "the 1.95 nm (001) film of WSi2 (C11b) with both faces ending in Si that, as cut, lies 1.29 Å above the next layer, of W, along [010]", "r²SCAN": 0.227, "PBEsol": 0.261, "RPBE": 0.25, "PBEsol+SOC": 0.24}, {"member": "the 1.95 nm (100) film of IrAl (CsCl type) with both faces ending in Al, along [010]", "note": "The density hadn't fully settled in the relaxation's last step, so the structure and the moments that are listed with it are less sure. It has moments in r²SCAN, unlike the bulk in these runs. r²SCAN tends to overestimate a metal's moments, so they may be too large or spurious.", "r²SCAN": 0.34, "PBEsol": 0.434, "RPBE": 0.409}, {"member": "the 1.95 nm (100) film of OsAl (CsCl type) with both faces ending in Al, along [010]", "r²SCAN": 1.04, "PBEsol": 1.04, "RPBE": 1.01, "PBEsol+SOC": 0.981}, {"member": "the 1.95 nm (100) film of TiSi (FeB type) with both faces ending in Ti that, as cut, lies 0.86 Å above the next layer, of Si, along [010]", "note": "In r²SCAN, PBEsol and RPBE the conductance changes by over half within 0.1 eV of the chemical potential, so a small error in the levels would move it much.", "r²SCAN": 0.183, "PBEsol": 0.189, "RPBE": 0.184}, {"member": "the 1.96 nm (0001) film of Ta2N (anti-CdI2 type) with both faces ending in Ta that, as cut, lies 1.26 Å above the next layer, of N, along [11-20]", "r²SCAN": 0.586, "PBEsol": 0.652, "RPBE": 0.6, "PBEsol+SOC": 0.589}, {"member": "the 1.96 nm (111) film of Al2Sc (C15) with both faces ending in Al that, as cut, lies 1.64 Å above the next layer, of Sc, along [10-1]", "r²SCAN": 0.417, "PBEsol": 0.425, "RPBE": 0.413}, {"member": "the 1.98 nm (110) film of CuAl2 (θ phase) with both faces ending in Al that, as cut, lies 0.77 Å above the next layer, of Cu, along [001]", "r²SCAN": 1.02, "PBEsol": 1.06, "RPBE": 1.03}, {"member": "the 1.98 nm (111) film of TiSi2 (C54) with both faces ending in Si that, as cut, lies 0.28 Å above the next layer, of Si, along [1-10]", "note": "An atom moved by 0.7 Å from the ideal cut, so this has partly rebuilt itself, and may no longer have the named faces or the crystal's packing.", "r²SCAN": 0.439, "PBEsol": 0.44, "RPBE": 0.433}, {"member": "the 1.99 nm (001) film of Al3Hf (D022) with both faces ending in Al, along [010]", "r²SCAN": 0.424, "PBEsol": 0.422, "RPBE": 0.449, "PBEsol+SOC": 0.402}, {"member": "the 2.00 nm (0001) film of Cu2Al3 (D513) with both faces ending in Al that, as cut, lies 0.95 Å above the next layer, of Cu, along [11-20]", "note": "It has moments in r²SCAN, unlike the bulk in these runs. r²SCAN tends to overestimate a metal's moments, so they may be too large or spurious. Only r²SCAN's values are of a state with spin, as the other methods' final runs have none, which is part of their spread. In r²SCAN two starts ended in different states of the spins, and this is the lowest that we found.", "r²SCAN": 0.587, "PBEsol": 0.614, "RPBE": 0.623}, {"member": "the 2.00 nm (101) film of Al3Zr (D023) with both faces ending in Al that, as cut, lies 0.49 Å above the next layer, of Al, along [010]", "r²SCAN": 0.364, "PBEsol": 0.364, "RPBE": 0.356, "PBEsol+SOC": 0.361}, {"member": "the 2.06 nm (0001) film of Pd2Al3 (D513) with both faces ending in Al that, as cut, lies 1.02 Å above the next layer, of Pd, along [11-20]", "r²SCAN": 0.511, "PBEsol": 0.525, "RPBE": 0.512, "PBEsol+SOC": 0.524}], "agreement": {"margin": 0.03, "all methods": {"on_each_member's_sign": {"agree": 217, "disagree": 0}, "on_each_pair's_order": {"agree": 21029, "disagree": 339, "too_close_to_tell": 2068}}, "PBEsol against r²SCAN": {"on_each_member's_sign": {"agree": 217, "disagree": 0}, "on_each_pair's_order": {"agree": 21361, "disagree": 243, "too_close_to_tell": 1832}, "mean_difference": 0.0371, "mean_absolute_difference_as_percent_of_the_mean_size": 5.9, "mean_absolute_difference_in_changes_between_members_as_percent_of_their_mean_size": 10.7}, "RPBE against r²SCAN": {"on_each_member's_sign": {"agree": 217, "disagree": 0}, "on_each_pair's_order": {"agree": 21537, "disagree": 64, "too_close_to_tell": 1835}, "mean_difference": 0.00692, "mean_absolute_difference_as_percent_of_the_mean_size": 3.5, "mean_absolute_difference_in_changes_between_members_as_percent_of_their_mean_size": 8.1}, "PBEsol+SOC against r²SCAN": {"on_each_member's_sign": {"agree": 131, "disagree": 0}, "on_each_pair's_order": {"agree": 7687, "disagree": 100, "too_close_to_tell": 728}, "mean_difference": -0.0142, "mean_absolute_difference_as_percent_of_the_mean_size": 6.2, "mean_absolute_difference_in_changes_between_members_as_percent_of_their_mean_size": 14.5}}}]}